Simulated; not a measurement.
{"formula": "LuY7O12", "space_group": "I2_12_12_1", "property": "phonon spectrum", "method": {"name": "harmonic phonons by finite displacements in r²SCAN", "program": "The DFT code for the forces and phonopy 4.13 for the interpolation, with our own scripts for the force constants and sums", "known_error": "In our tests of r²SCAN on insulators without moments, the highest optical frequency at Γ, without any longitudinal shift, was typically 1.3% from the measured one (91 crystals) and the entropy at 298 K 1.2% (62), with nine in ten within about 6 and 4%, but one soft polar mode was 30% too low."}, "notes": ["The force constants are from frozen waves at 5 distinct wavevectors, on a superlattice that is at least 18 Å across.", "The LO–TO splitting is from Born charges and ε∞ found by perturbation theory with r²SCAN.", "The optical frequencies at Γ are without the shift of the longitudinal modes.", "The sums over the modes are given whether or not the crystal survives to each temperature, and leave out anharmonicity and thermal expansion.", "An instability between the calculated wavevectors could be missed, as could a weak one to a uniform strain.", "The Debye temperature is that of a Debye spectrum with the same mean frequency, and can lie far from the usual one, which rests on the sound waves.", "The dispersion's lines are in the reciprocal axes of the conventional cell, and run from Γ up to the wave that doubles the primitive cell. A point with * is interpolated, which is least sure for the lowest branches, and can make a real mode imaginary. At ζ = 0 the longitudinal modes have their shift for that direction. Only the lowest and the highest modes are listed, and … stands for the rest.", "Wavevectors q are in the reciprocal axes of the conventional cell.", "The remaining notes are on the crystal's structure and ground state.", "The gap in r²SCAN is typically 20 to 30% too narrow, by our tests."], "values": {"has_imaginary_modes": false, "highest_frequency_cm-1": 622, "optical_frequencies_at_gamma_cm-1": [104, 105, 112, 117, 117, 118, 119, 120, 125, 129, 130, 131, 142, 149, 152, 153, 155, 159, 161, 163, 170, 177, 177, 180, 180, 182, 187, 189, 193, 195, 211, 223, 224, 227, 229, 234, 235, 236, 236, 240, 241, 241, 283, 284, 291, 293, 293, 295, 309, 309, 313, 315, 315, 316, 319, 319, 320, 324, 324, 324, 328, 330, 330, 347, 347, 348, 349, 349, 350, 353, 356, 359, 361, 362, 365, 376, 377, 378, 380, 382, 390, 396, 396, 397, 397, 409, 410, 412, 424, 434, 435, 436, 440, 453, 454, 459, 465, 466, 466, 482, 483, 485, 513, 528, 531, 533, 556, 560, 560, 565, 571, 573, 586, 588, 593, 593, 596], "highest_longitudinal_frequency_at_gamma_cm-1": 622, "frequencies_at_zone_boundary_cm-1": {"q = (1/2, 0, 1/2)": [65, 71, 78, 85, 95, 104, 109, 111, 117, 118, 122, 123, 130, 132, 135, 138, 140, 147, 151, 155, 155, 157, 158, 160, 166, 168, 171, 173, 179, 186, 186, 194, 205, 214, 214, 222, 223, 225, 235, 243, 248, 250, 262, 263, 267, 268, 273, 273, 282, 289, 296, 299, 300, 303, 306, 307, 309, 309, 319, 319, 325, 327, 328, 332, 337, 337, 346, 347, 351, 353, 356, 357, 357, 359, 368, 371, 373, 374, 377, 379, 385, 387, 390, 391, 396, 397, 402, 402, 405, 407, 415, 416, 439, 439, 453, 453, 457, 460, 465, 465, 474, 477, 480, 481, 521, 523, 534, 535, 550, 551, 565, 565, 572, 572, 578, 580, 598, 599, 606, 610], "q = (1/2, 1/2, 0)": [66, 68, 80, 83, 95, 98, 113, 115, 120, 121, 121, 126, 131, 131, 132, 136, 142, 144, 148, 150, 154, 158, 158, 164, 164, 165, 173, 175, 186, 188, 192, 192, 199, 211, 214, 218, 221, 226, 236, 246, 252, 256, 259, 264, 264, 268, 271, 273, 283, 291, 296, 297, 300, 301, 305, 306, 311, 311, 319, 324, 325, 326, 327, 328, 335, 335, 344, 345, 351, 353, 355, 356, 360, 361, 372, 372, 374, 374, 376, 378, 385, 387, 391, 392, 396, 397, 401, 402, 404, 407, 414, 415, 439, 439, 451, 451, 460, 460, 466, 466, 475, 477, 479, 481, 521, 523, 533, 536, 550, 552, 563, 563, 571, 574, 579, 581, 597, 598, 609, 609], "q = (0, 1/2, 1/2)": [67, 67, 81, 81, 99, 99, 110, 115, 115, 118, 118, 120, 130, 136, 137, 138, 140, 146, 152, 154, 157, 157, 159, 161, 168, 169, 174, 175, 176, 181, 186, 190, 206, 208, 216, 222, 226, 226, 242, 243, 245, 257, 258, 259, 264, 270, 273, 276, 289, 290, 291, 297, 301, 303, 306, 306, 310, 313, 318, 319, 325, 326, 329, 330, 335, 337, 344, 345, 351, 352, 355, 356, 359, 359, 370, 370, 374, 376, 377, 377, 383, 386, 390, 390, 396, 398, 403, 404, 407, 407, 414, 415, 438, 439, 451, 453, 460, 461, 463, 465, 476, 477, 478, 480, 522, 522, 535, 536, 550, 550, 563, 563, 573, 573, 577, 581, 597, 597, 610, 610], "q = (0, 0, 1)": [91, 93, 93, 95, 98, 106, 107, 108, 109, 110, 112, 114, 116, 121, 121, 133, 134, 136, 136, 139, 159, 162, 167, 173, 175, 175, 185, 185, 193, 193, 194, 197, 198, 202, 217, 223, 225, 226, 231, 234, 238, 250, 259, 263, 269, 270, 272, 276, 277, 285, 285, 291, 292, 293, 301, 305, 309, 311, 314, 318, 321, 324, 324, 330, 330, 335, 338, 344, 346, 348, 358, 360, 360, 369, 370, 372, 373, 374, 374, 382, 387, 388, 391, 392, 393, 396, 407, 408, 410, 422, 423, 424, 426, 435, 445, 448, 465, 465, 470, 474, 474, 475, 476, 481, 514, 515, 518, 555, 556, 556, 560, 565, 566, 567, 584, 589, 592, 608, 612, 613]}, "dispersion_cm-1": {"(ζ, 0, 0)": {"ζ = 0": [0, 0, 0, 104, 105, 112, 117, 117, 118, 119, 120, 125, 129, 130, 131, 142, 149, "…", 588, 593, 593, 596, 619], "ζ = 1/2*": [55, 57, 93, 102, 102, 105, 107, 112, 114, 115, 119, 120, 124, 128, 131, "…", 588, 589, 603, 606, 614], "ζ = 1": [91, 93, 93, 95, 98, 106, 107, 108, 109, 110, 112, 114, 116, 121, 121, "…", 589, 592, 608, 612, 613]}, "(0, ζ, 0)": {"ζ = 0": [0, 0, 0, 104, 105, 112, 117, 117, 118, 119, 120, 125, 129, 130, 131, 142, 149, 153, "…", 588, 593, 593, 596, 622], "ζ = 1/2*": [56, 57, 96, 96, 101, 108, 109, 112, 113, 114, 117, 119, 128, 129, 130, "…", 588, 590, 602, 605, 617], "ζ = 1": [91, 93, 93, 95, 98, 106, 107, 108, 109, 110, 112, 114, 116, 121, 121, "…", 589, 592, 608, 612, 613]}, "(0, 0, ζ)": {"ζ = 0": [0, 0, 0, 105, 105, 112, 117, 117, 118, 119, 120, 125, 129, 130, 131, 142, 149, 152, "…", 588, 593, 593, 596, 619], "ζ = 1/2*": [55, 57, 94, 99, 101, 104, 107, 111, 116, 120, 121, 123, 128, 129, 130, "…", 589, 593, 599, 606, 616], "ζ = 1": [91, 93, 93, 95, 98, 106, 107, 108, 109, 110, 112, 114, 116, 121, 121, "…", 589, 592, 608, 612, 613]}}, "density_of_states": {"bin_width_cm-1": 40, "percent_of_modes": [0, 2, 6, 10, 8, 6, 7, 10, 11, 11, 6, 8, 2, 5, 6, 2]}, "mean_frequency_cm-1": 320, "mean_frequency_by_element_cm-1": {"Lu": 139, "Y": 200, "O": 404}, "debye_temperature_of_the_mean_frequency_K": 613, "widest_gap_cm-1": 28, "branch_groups": [{"branches": 104, "range_cm-1": [0, 485], "kinetic_energy_percent": {"O": 55, "Y": 40}}, {"branches": 16, "range_cm-1": [513, 622], "kinetic_energy_percent": {"O": 95}}], "zero_point_energy_meV_per_atom": 59.4, "vibrational_free_energy_meV_per_atom": {"50 K": 59, "100 K": 58, "200 K": 49, "298 K": 32, "600 K": -57, "1000 K": -231}, "vibrational_entropy_J_per_K_mol_atoms": {"50 K": 1.0, "100 K": 4.4, "200 K": 12.7, "298 K": 20.0, "600 K": 35.5, "1000 K": 47.8}, "isochoric_heat_capacity_J_per_K_mol_atoms": {"50 K": 2.5, "100 K": 7.9, "200 K": 16.3, "298 K": 20.1, "600 K": 23.6, "1000 K": 24.4}, "isochoric_specific_heat_at_298_K_J_per_g_K": 0.407, "mean_on_site_force_constant_N_per_m": {"Lu": 252, "Y": 249, "O": 166}, "rms_displacement_along_one_axis_at_298_K_Å": {"Lu": 0.061, "Y": 0.063, "O": 0.074}, "rms_displacement_along_one_axis_at_0_K_Å": {"Lu": 0.029, "Y": 0.034, "O": 0.054}, "rms_displacement_by_axis_at_298_K_Å": {"Lu": {"a": 0.061, "b": 0.061, "c": 0.061}, "Y": {"a": 0.063, "b": 0.063, "c": 0.063}, "O": {"a": 0.074, "b": 0.074, "c": 0.074}}}, "structure": {"cell": {"a": 10.577, "b": 10.575, "c": 10.584}, "sites": [["Lu", "4a", 0.033, 0, 0.25], ["Y", "4a", 0.5325, 0, 0.25], ["Y", "4b", 0.25, 0.0313, 0], ["Y", "4b", 0.25, 0.5325, 0], ["Y", "4c", 0, 0.25, 0.4664], ["Y", "4c", 0, 0.25, 0.9685], ["Y", "8d", 0.2485, 0.2502, 0.2491], ["O", "8d", 0.1069, 0.1487, 0.1215], ["O", "8d", 0.1101, 0.3478, 0.6199], ["O", "8d", 0.1181, 0.3929, 0.3466], ["O", "8d", 0.1205, 0.1093, 0.8487], ["O", "8d", 0.1512, 0.1199, 0.3894], ["O", "8d", 0.1518, 0.3796, 0.8912]], "relaxed_in": "r²SCAN", "starting_structure": "a guess, made by putting other elements into another crystal's structure, and relaxing or resizing it with learned potentials"}, "ground_state": {"method": "r²SCAN", "program": "dft", "energy_above_hull_meV_per_atom": 1, "magnetic_order": "none"}, "notes_on_the_results": {"notes": ["The zone's boundary is listed only where a wave doubles the cell. The softest mode there has 49% of its kinetic energy on Y, 37% on Lu and 14% on O."]}, "run_times": {"this_property": ["r²SCAN single point (40 atoms, 32 k-points): 63 s on 4 vCPUs (AMD EPYC).", "r²SCAN single point, 276 runs: from 22 s (40 atoms, 32 k-points) to 65 s (80 atoms, 16 k-points) on 16 vCPUs, summing to 3.2 h.", "r²SCAN DFPT permittivity and Born charges with their ground state (40 atoms, 3×3×3 k-mesh, further k-points of its own for the field's response): 60 s on 16 vCPUs (AMD EPYC).", "phonopy, phonon spectrum and thermal properties from given force constants (40 atoms): 12 s on 4 vCPUs (AMD EPYC).", "phonopy, phonon density of states from given force constants (40 atoms): 6 s on 4 vCPUs (AMD EPYC).", "phonopy, phonon dispersion from given force constants (40 atoms): 2 s on 4 vCPUs (AMD EPYC).", "Together these used 51 vCPU-hours."]}}